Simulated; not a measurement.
{"material": "P4/nmm BiOF(001) on F-43m TmNiSb(110)", "family": "junctions of semiconductors and insulators", "design": {"substrate": "TmNiSb", "film": "BiOF", "fit": 1}, "method": "One abrupt interface between two stoichiometric slabs in vacuum, at 0 K, with the film strained to the substrate. Indices are on the axes of each space group's standard setting. Each crystal was relaxed beforehand in r²SCAN+rVV10 in VASP. The learned potential PET-MAD ranked its faces and endings, and with D3 chose the arrangement, and but for magnetic metals and some other magnets set the film's thinning and inner displacements and each slab's far face, which DFT holds as they are. r²SCAN+rVV10 in our DFT code (PAW, 480 eV, dipole correction) relaxed up to 6 Å on each side of the interface, and the same atoms of each slab alone, for up to three pairs of endings. The values are those of the pair with the highest work of separation less the cost of its two cuts, which is the potential's less what the bare slabs gain in DFT. Band edges are those of the unstrained bulk crystals in HSE06, plus any spin–orbit shift, lined up by the atoms' potentials in each slab's middle, and followed to the interface along any field there. The spin–orbit shifts of BiOF are HSE06's own, on that build. They're how far the whole zone's edges move, against the mean potential, when the coupling is turned on. The spin–orbit shifts of TmNiSb are from r²SCAN in VASP.", "check_against_measurements": {"summary": "The valence offsets were compared with published measurements on 103 pairs, whatever face was measured, and the conduction offsets on 40, many of them derived from measured gaps. They were 0.91 and 0.93 eV off (root mean square). Half of the valence offsets were within 0.38 eV, but 19 missed by over 1 eV, and the worst by 3.9 eV. Sorted afterwards, those with a face that is said to be made neutral by a partly filled plane, or with a warning of a field, did no better than predicting no change, and those with a gap of over 6 eV were about 1.2 eV off. The work and the dipole are unchecked. About a fifth of the library was added after this comparison: most of its magnets, ordered alloys and semimetals, every crystal of over 24 atoms, and those with Pr, Nd or a noble gas.", "properties": {"valence offset": {"bar": "missed, with a mean error in a change of 0.92 eV, against a bar of 0.35 and 1.76 for predicting no change", "least_change_taken_as_resolved": "0.95 eV"}, "conduction offset": {"bar": "missed, with a mean error in a change of 0.70 eV, against a bar of 0.35 and 1.42 for predicting no change", "least_change_taken_as_resolved": "0.95 eV"}}}, "known_limit": "Where our DFT code holds a lanthanide's 4f shell in the core, it uses pslibrary's PAW files with an added f projector. That projector was set by agreement with VASP, so a repeat in VASP isn't wholly independent. Our DFT code often warns that a k-mesh, which is shifted off Γ, lacks the crystal's symmetry. For 107 bulk crystals with that warning, the HSE06 gaps were within 0.1 eV of VASP's. Its effect on the slabs is untested.", "warnings": ["The 4f electrons of Tm are held in the core, as for a trivalent atom, by pslibrary's PAW files with an added f projector that was set by agreement with VASP.", "Nothing tests how far the two crystals would react in time, or whether this interface could be grown. Other faces, endings or oxygen contents can give very different values."], "caution": "Some of these results are doubtful; see the notes after them.", "substrate": {"formula": "TmNiSb", "space_group": "F-43m", "lattice_lengths_A": [6.233, 6.233, 6.233], "face": "(110)", "cells_in_the_ending": 1, "outer_planes_before_relaxing": "TmNiSb, TmNiSb at 2.2 Å", "on_the_relaxed_bare_face": "each element's outermost atom lies at a depth of 0.0 Å for Sb, 0.1 Å for Tm and 0.3 Å for Ni", "hse06_gap_eV": 0.38, "r2scan_rvv10_gap_without_spin_orbit_coupling_eV": 0.36, "spin_orbit_coupling_included": true, "bare_ionisation_energy_eV": 3.9, "bare_electron_affinity_eV": 3.52}, "film": {"formula": "BiOF", "space_group": "P4/nmm", "lattice_lengths_A": [3.729, 3.729, 6.179], "face": "(001)", "cells_in_the_ending": 1, "outer_planes_before_relaxing": "F, Bi at 0.8 Å, O₂ at 2.1 Å", "on_the_relaxed_bare_face": "each element's outermost atom lies at a depth of 0.0 Å for F, 0.8 Å for Bi and 2.1 Å for O", "note": "The lattice lengths are the unstrained crystal's, and the bare levels the strained film's.", "hse06_gap_eV": 4.09, "r2scan_rvv10_gap_without_spin_orbit_coupling_eV": 3.78, "spin_orbit_coupling_included": true, "bare_ionisation_energy_eV": 7.51, "bare_electron_affinity_eV": 3.42}, "fit": "6 cells of BiOF(001) on 3 of TmNiSb(110), with [100] along [1-1-2], in 82.4 Å² and 198 atoms; the film is strained by +2.4% and −3.5% in the plane and +1.0% along its normal", "values": {"valence_offset_eV": -3.05, "conduction_offset_eV": 0.65, "work_of_separation_J_per_m2": 1.47, "shortest_distance_across_A": 2.09, "interface_dipole_eV": 0.55, "alignment": "straddling (type I), with the lower conduction edge in TmNiSb and the higher valence edge in TmNiSb"}, "standard_errors": {}, "definitions": {"valence_offset_eV": "The film's valence edge less the substrate's.", "conduction_offset_eV": "The film's conduction edge less the substrate's.", "work_of_separation_J_per_m2": "The energy to part the interface into two relaxed slabs, with the film still strained.", "shortest_distance_across_A": "The shortest distance between an atom of the substrate and one of the film.", "interface_dipole_eV": "How far joining raises the film's levels against the substrate's, from where a common vacuum level puts them."}, "search": ["the learned potential PET-MAD, with D3's dispersion, relaxed 32 placings, and has a work of separation of 1.13 J/m² for this one", "TmNiSb ends, before relaxing and in one cell of its face, in TmNiSb, TmNiSb at 2.2 Å", "BiOF ends, before relaxing and in one cell of its face, in F, Bi at 0.8 Å, O₂ at 2.1 Å", "the potential has no spin, and was given Y in place of Tm"], "other_endings": [], "bonding": "shortest distance across 2.09 Å (F–Tm, the film's atom first); contacts within 1.17 times their covalent radii and 0.7 Å of both atoms' shortest: F–Tm 8.5 per nm² at 2.09–2.28 Å, Bi–Ni 1.2 per nm² at 2.48 Å, Bi–Sb 1.2 per nm² at 2.89 Å", "structure": {"cell_A": [[4.408, 6.233, 0.0], [-8.815, 6.233, 0.0], [0.0, 0.0, 53.76]], "symbols": "Tm Ni Sb Tm Ni Sb Tm Ni Sb Tm Ni Sb Tm Ni Sb Tm Ni Sb Tm Ni Sb Tm Ni Sb Tm Ni Sb Tm Ni Sb Tm Ni Sb Tm Ni Sb Tm Ni Sb Tm Ni Sb Tm Ni Sb Tm Ni Sb Tm Ni Sb Tm Ni Sb Tm Ni Sb Tm Ni Sb Tm Ni Sb Tm Ni Sb Tm Ni Sb Tm Ni Sb Tm Ni Sb Tm Ni Sb Tm Ni Sb Tm Ni Sb Tm Ni Sb Tm Ni Sb F Bi O O Bi F F Bi O O Bi F F Bi O O Bi F F Bi O O Bi F F Bi O O Bi F F Bi O O Bi F F Bi O O Bi F F Bi O O Bi F F Bi O O Bi F F Bi O O Bi F F Bi O O Bi F F Bi O O Bi F F Bi O O Bi F F Bi O O Bi F F Bi O O Bi F F Bi O O Bi F F Bi O O Bi F F Bi O O Bi F", "substrate_atoms": 90, "positions_from_the_learned_potential_A": [[-2.21, 9.4, 7.2], [-0.0, 7.72, 7.4], [-6.61, 6.29, 7.15], [-4.41, 6.24, 9.48], [-2.2, 10.88, 9.47], [-4.41, 9.36, 9.45], [-2.2, 9.35, 11.72], [-4.41, 7.79, 11.72], [-2.2, 6.23, 11.72], [-0.0, 6.23, 13.93], [-2.2, 10.91, 13.93], [-4.41, 9.35, 13.93], [-2.2, 9.35, 16.13], [-4.41, 7.79, 16.13], [-2.2, 6.23, 16.13], [-4.41, 6.23, 18.33], [-2.2, 10.91, 18.33], [-0.0, 9.35, 18.33], [-2.2, 9.35, 20.54], [-0.0, 7.79, 20.54], [-2.2, 6.23, 20.54], [-4.43, 6.23, 22.78], [-2.21, 10.9, 22.76], [-4.42, 9.34, 22.78], [-2.21, 9.36, 25.0], [-4.41, 7.77, 25.03], [-2.21, 6.25, 24.95], [-4.33, 6.28, 27.41], [-2.22, 10.82, 27.11], [-4.41, 9.37, 27.29], [2.2, 3.17, 7.2], [-4.41, 7.72, 7.4], [2.2, 6.29, 7.15], [0.0, 0.0, 9.48], [2.2, 4.65, 9.47], [-0.0, 3.13, 9.45], [-6.61, 9.35, 11.72], [0.0, 1.56, 11.72], [-6.61, 6.23, 11.72], [-4.41, 6.23, 13.93], [2.2, 4.67, 13.93], [0.0, 3.12, 13.93], [2.2, 3.12, 16.13], [0.0, 1.56, 16.13], [-6.61, 6.23, 16.13], [0.0, 0.0, 18.33], [2.2, 4.67, 18.33], [-4.41, 9.35, 18.33], [2.2, 3.12, 20.54], [-4.41, 7.79, 20.54], [-6.61, 6.23, 20.54], [-0.0, 0.01, 22.82], [2.21, 4.67, 22.77], [0.01, 3.11, 22.77], [2.19, 3.13, 25.04], [0.01, 1.51, 25.09], [-6.6, 6.26, 25.11], [-8.72, 6.28, 27.5], [2.19, 4.56, 27.12], [-0.07, 3.23, 27.4], [-2.21, 3.17, 7.2], [-0.0, 1.49, 7.4], [-2.2, 6.29, 7.15], [0.0, 6.24, 9.48], [-2.2, 4.65, 9.47], [-4.41, 3.13, 9.45], [-2.2, 3.12, 11.72], [-0.0, 7.79, 11.72], [2.2, 6.23, 11.72], [-0.0, 0.0, 13.93], [-2.2, 4.67, 13.93], [0.0, 9.35, 13.93], [-2.2, 3.12, 16.13], [-0.0, 7.79, 16.13], [2.2, 6.23, 16.13], [0.0, 6.23, 18.33], [-2.2, 4.67, 18.33], [-0.0, 3.12, 18.33], [-2.2, 3.12, 20.54], [-0.0, 1.56, 20.54], [2.2, 6.23, 20.54], [0.03, 6.23, 22.79], [-2.2, 4.69, 22.74], [0.0, 9.34, 22.76], [-2.19, 3.11, 24.97], [-0.0, 7.77, 25.02], [2.21, 6.26, 25.14], [-0.07, 6.36, 27.4], [-2.2, 4.6, 26.96], [-4.4, 3.21, 27.25], [3.0, 7.21, 46.61], [-5.2, 11.19, 45.77], [2.07, 5.89, 44.42], [-8.58, 6.41, 44.5], [-1.2, 1.28, 43.16], [-5.38, 10.92, 42.27], [-1.28, 1.14, 40.37], [-5.31, 11.02, 39.51], [2.03, 5.82, 38.17], [-8.62, 6.34, 38.24], [-1.27, 1.15, 36.9], [-5.32, 11.01, 36.04], [-1.27, 1.04, 34.02], [-5.33, 11.01, 33.32], [2.04, 5.85, 31.84], [-8.63, 6.36, 31.87], [-1.3, 1.19, 30.64], [3.55, 5.38, 29.47], [-2.88, 11.36, 46.61], [-2.27, 9.11, 45.77], [-3.81, 10.04, 44.42], [-5.65, 4.33, 44.5], [-7.08, 5.43, 43.16], [-2.44, 8.84, 42.27], [-7.16, 5.29, 40.37], [-2.37, 8.94, 39.51], [-3.85, 9.97, 38.17], [-5.68, 4.26, 38.24], [-7.15, 5.3, 36.9], [-2.38, 8.93, 36.04], [-2.9, 11.39, 34.05], [-2.47, 9.01, 33.32], [-3.87, 10.0, 31.89], [-5.68, 4.24, 32.05], [-7.12, 5.26, 30.6], [-2.25, 8.77, 30.08], [0.06, 9.28, 46.61], [0.67, 7.03, 45.77], [-0.87, 7.96, 44.42], [-2.71, 2.25, 44.5], [-4.14, 3.35, 43.16], [0.5, 6.77, 42.27], [-4.22, 3.21, 40.37], [0.56, 6.86, 39.51], [-0.91, 7.9, 38.17], [-2.75, 2.18, 38.24], [-4.21, 3.23, 36.9], [0.56, 6.85, 36.04], [-4.01, 3.48, 34.12], [0.65, 6.79, 33.3], [-0.88, 7.85, 32.07], [-2.76, 2.18, 32.03], [-4.33, 3.14, 30.69], [0.41, 6.64, 29.61], [0.79, 4.09, 46.61], [-7.41, 8.07, 45.77], [-0.14, 2.77, 44.42], [-6.38, 9.52, 44.5], [1.01, 4.39, 43.16], [-7.58, 7.8, 42.27], [0.92, 4.25, 40.37], [-7.52, 7.9, 39.51], [-0.17, 2.7, 38.17], [-6.42, 9.46, 38.24], [0.93, 4.26, 36.9], [-7.52, 7.89, 36.04], [1.11, 4.37, 34.06], [-7.54, 7.87, 33.14], [-0.16, 2.71, 31.81], [-6.42, 9.46, 31.93], [0.96, 4.3, 30.62], [-7.64, 7.19, 29.32], [-5.08, 8.24, 46.61], [-4.47, 6.0, 45.77], [-6.02, 6.92, 44.42], [-3.44, 7.45, 44.5], [-4.87, 8.55, 43.16], [-4.65, 5.73, 42.27], [-4.95, 8.41, 40.37], [-4.58, 5.82, 39.51], [-6.05, 6.86, 38.17], [-3.48, 7.38, 38.24], [-4.95, 8.42, 36.9], [-4.58, 5.81, 36.04], [-4.85, 8.69, 34.07], [-4.57, 5.76, 33.31], [-6.07, 6.84, 31.84], [-3.51, 7.39, 32.08], [-4.88, 8.43, 30.63], [-4.56, 6.11, 29.66], [-2.15, 6.17, 46.61], [-1.53, 3.92, 45.77], [-3.08, 4.85, 44.42], [-0.5, 5.37, 44.5], [-1.93, 6.47, 43.16], [-1.71, 3.65, 42.27], [-2.02, 6.33, 40.37], [-1.64, 3.75, 39.51], [-3.11, 4.78, 38.17], [-0.54, 5.3, 38.24], [-2.01, 6.34, 36.9], [-1.65, 3.74, 36.04], [-2.19, 6.04, 34.09], [-1.69, 3.75, 33.32], [-3.13, 4.76, 31.92], [-0.5, 5.26, 32.03], [-2.01, 6.41, 30.8], [-2.19, 6.49, 28.2]], "relaxed_positions_A": [[-2.21, 9.4, 7.2], [-0.0, 7.72, 7.4], [-6.61, 6.29, 7.15], [-4.41, 6.24, 9.48], [-2.2, 10.88, 9.47], [-4.41, 9.36, 9.45], [-2.2, 9.35, 11.72], [-4.41, 7.79, 11.72], [-2.2, 6.23, 11.72], [0.0, 6.23, 13.93], [-2.2, 10.91, 13.93], [-4.41, 9.35, 13.93], [-2.2, 9.35, 16.13], [-4.41, 7.79, 16.13], [-2.2, 6.23, 16.13], [-4.41, 6.23, 18.33], [-2.2, 10.91, 18.33], [0.0, 9.35, 18.33], [-2.2, 9.35, 20.54], [0.0, 7.79, 20.54], [-2.2, 6.23, 20.54], [-4.41, 6.23, 22.74], [-2.21, 10.91, 22.71], [-4.43, 9.34, 22.72], [-2.25, 9.29, 24.89], [-4.44, 7.75, 24.97], [-2.24, 6.22, 24.93], [-4.41, 6.34, 27.6], [-2.21, 10.76, 26.9], [-4.41, 9.39, 27.17], [2.2, 3.17, 7.2], [-4.41, 7.72, 7.4], [2.2, 6.29, 7.15], [0.0, 0.0, 9.48], [2.2, 4.65, 9.47], [-0.0, 3.13, 9.45], [-6.61, 9.35, 11.72], [0.0, 1.56, 11.72], [-6.61, 6.23, 11.72], [-4.41, 6.23, 13.93], [2.2, 4.67, 13.93], [0.0, 3.12, 13.93], [2.2, 3.12, 16.13], [0.0, 1.56, 16.13], [-6.61, 6.23, 16.13], [0.0, 0.0, 18.33], [2.2, 4.67, 18.33], [-4.41, 9.35, 18.33], [2.2, 3.12, 20.54], [-4.41, 7.79, 20.54], [-6.61, 6.23, 20.54], [-0.02, -0.0, 22.76], [2.2, 4.67, 22.73], [0.0, 3.11, 22.72], [2.2, 3.1, 24.93], [0.01, 1.52, 24.95], [-6.6, 6.22, 24.91], [-8.67, 6.24, 27.32], [2.21, 4.64, 26.99], [-0.12, 3.2, 27.01], [-2.21, 3.17, 7.2], [-0.0, 1.49, 7.4], [-2.2, 6.29, 7.15], [0.0, 6.24, 9.48], [-2.2, 4.65, 9.47], [-4.41, 3.13, 9.45], [-2.2, 3.12, 11.72], [0.0, 7.79, 11.72], [2.2, 6.23, 11.72], [0.0, 0.0, 13.93], [-2.2, 4.67, 13.93], [0.0, 9.35, 13.93], [-2.2, 3.12, 16.13], [0.0, 7.79, 16.13], [2.2, 6.23, 16.13], [0.0, 6.23, 18.33], [-2.2, 4.67, 18.33], [0.0, 3.12, 18.33], [-2.2, 3.12, 20.54], [0.0, 1.56, 20.54], [2.2, 6.23, 20.54], [0.0, 6.23, 22.76], [-2.21, 4.68, 22.71], [-0.02, 9.35, 22.71], [-2.24, 3.06, 24.85], [-0.04, 7.76, 25.0], [2.18, 6.23, 25.01], [-0.09, 6.37, 27.47], [-2.25, 4.55, 26.9], [-4.43, 3.32, 27.0], [3.23, 7.33, 46.87], [-4.97, 11.31, 46.03], [2.3, 6.01, 44.68], [-8.35, 6.53, 44.76], [-0.97, 1.4, 43.42], [-5.15, 11.05, 42.53], [-1.05, 1.26, 40.63], [-5.08, 11.14, 39.77], [2.26, 5.94, 38.43], [-8.39, 6.46, 38.5], [-1.04, 1.27, 37.16], [-5.09, 11.13, 36.3], [-1.03, 1.25, 34.42], [-5.19, 11.09, 33.48], [2.3, 5.99, 32.16], [-8.35, 6.47, 32.1], [-1.11, 1.28, 31.03], [4.27, 5.9, 29.37], [-2.65, 11.49, 46.87], [-2.03, 9.24, 46.03], [-3.58, 10.17, 44.68], [-5.42, 4.46, 44.76], [-6.84, 5.56, 43.42], [-2.21, 8.97, 42.53], [-6.93, 5.42, 40.63], [-2.14, 9.07, 39.77], [-3.62, 10.1, 38.43], [-5.45, 4.39, 38.5], [-6.92, 5.43, 37.16], [-2.15, 9.05, 36.3], [-2.34, 11.59, 34.36], [-2.21, 8.97, 33.67], [-3.63, 10.14, 32.13], [-5.45, 4.35, 32.22], [-6.9, 5.32, 30.9], [-2.0, 9.08, 30.15], [0.29, 9.41, 46.87], [0.9, 7.16, 46.03], [-0.64, 8.09, 44.68], [-2.48, 2.38, 44.76], [-3.91, 3.48, 43.42], [0.73, 6.89, 42.53], [-3.99, 3.34, 40.63], [0.8, 6.99, 39.77], [-0.68, 8.02, 38.43], [-2.51, 2.31, 38.5], [-3.98, 3.35, 37.16], [0.79, 6.98, 36.3], [-4.15, 3.51, 34.42], [0.8, 6.84, 33.51], [-0.66, 7.98, 32.18], [-2.62, 2.33, 32.27], [-4.13, 3.25, 30.93], [0.33, 7.13, 29.38], [1.02, 4.21, 46.87], [-7.18, 8.2, 46.03], [0.09, 2.89, 44.68], [-6.15, 9.65, 44.76], [1.24, 4.52, 43.42], [-7.35, 7.93, 42.53], [1.15, 4.38, 40.63], [-7.28, 8.03, 39.77], [0.06, 2.83, 38.43], [-6.19, 9.58, 38.5], [1.16, 4.39, 37.16], [-7.29, 8.02, 36.3], [1.25, 4.41, 34.39], [-7.34, 8.04, 33.44], [-0.04, 2.76, 32.23], [-6.1, 9.47, 32.35], [1.65, 3.72, 29.23], [-6.57, 6.45, 28.12], [-4.85, 8.37, 46.87], [-4.24, 6.12, 46.03], [-5.78, 7.05, 44.68], [-3.21, 7.57, 44.76], [-4.64, 8.67, 43.42], [-4.41, 5.85, 42.53], [-4.72, 8.53, 40.63], [-4.35, 5.95, 39.77], [-5.82, 6.98, 38.43], [-3.25, 7.5, 38.5], [-4.72, 8.54, 37.16], [-4.35, 5.94, 36.3], [-4.44, 8.6, 34.45], [-4.43, 5.81, 33.57], [-5.82, 6.91, 32.1], [-3.24, 7.48, 32.29], [-4.69, 8.52, 31.02], [-4.38, 6.06, 29.69], [-1.91, 6.29, 46.87], [-1.3, 4.04, 46.03], [-2.85, 4.97, 44.68], [-0.27, 5.49, 44.76], [-1.7, 6.6, 43.42], [-1.48, 3.77, 42.53], [-1.78, 6.46, 40.63], [-1.41, 3.87, 39.77], [-2.88, 4.9, 38.43], [-0.31, 5.42, 38.5], [-1.78, 6.47, 37.16], [-1.41, 3.86, 36.3], [-1.86, 6.75, 34.48], [-1.42, 3.83, 33.5], [-2.93, 4.86, 32.14], [-0.42, 5.44, 32.39], [-1.75, 6.43, 31.05], [-2.19, 6.41, 28.12]], "largest_force_eV_per_A": 0.076}, "notes_on_the_results": {"warnings": ["The joined cell has rearranged, moving an atom of F in BiOF by 3.3 Å, and another search could end elsewhere.", "The crystals have begun to react or mix, and the values include that. These atoms have lost at least half of their shortest bonds to their own crystal, and are bonded to the other: 1 Bi of BiOF (from O to Ni) and 2 F of BiOF (from Bi to Tm).", "The comparison with measurements had no search of the whole zone, and took every spin–orbit shift from r²SCAN, so it doesn't test how the edges of BiOF are found here."]}, "run_times": ["structure search with the learned potential PET-MAD and D3 (198 atoms): 755 s on 16 vCPUs (AMD EPYC).", "r²SCAN+rVV10 potentials and edges of a bulk crystal in our DFT code, 2 runs (3 to 6 atoms): 4 to 7 s each on 16 vCPUs (AMD EPYC).", "HSE06 band edges of a bulk crystal in our DFT code (3 atoms): 15 s on 16 vCPUs (AMD EPYC).", "HSE06 band edges of a bulk crystal in our DFT code (6 atoms): 6 s on 16 vCPUs (AMD EPYC).", "r²SCAN+rVV10 relaxation of a slab in our DFT code, 4 runs (90 to 198 atoms): 91 to 3,833 s each on 16 vCPUs (AMD EPYC, Intel Xeon).", "r²SCAN+rVV10 single point of a slab in our DFT code, 3 runs (90 to 198 atoms): 50 to 594 s each on 16 vCPUs (AMD EPYC, Intel Xeon).", "HSE06 band edges of TmNiSb, at listed points and over the zone, in our DFT code (3 atoms): 11 s on 16 vCPUs (AMD EPYC).", "HSE06 band edges of BiOF, at listed points and over the zone, in our DFT code (6 atoms): 12 s on 16 vCPUs (AMD EPYC).", "HSE06 band edges of BiOF over the zone, without and with spin–orbit coupling, each started from r²SCAN, in our DFT code (6 atoms): 38 s on 16 vCPUs (Intel Xeon)."]}